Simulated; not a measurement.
{"formula": "Pd3Ge", "space_group": "Pnma", "property": "Bader charges", "method": {"name": "r²SCAN, with Bader's analysis of the density", "program": "our DFT code", "known_error": "In our tests on over 100 crystals, our DFT code's and VASP's mean charges of an element differed by 0.01 e in the median, and by about 0.3 e at most, in perchlorates, where our DFT code's match a calculation with all the electrons."}, "notes": ["A Bader charge is not an oxidation state: in a salt it's usually smaller, and in an alloy it also counts how the atoms share the space.", "Our own script averages the atoms' charges, and gives any maximum of the density on a bond between two like atoms of a non-metal or metalloid to those atoms.", "Electrons between the atoms, as in an electride, count as an atom's unless the density has a maximum there."], "values": {"mean_charges_e": {"Pd": -0.18, "Ge": 0.55}, "mean_basin_volumes_Å3": {"Pd": 16.1, "Ge": 12.2}}, "structure": {"cell": {"a": 5.777, "b": 7.744, "c": 5.418}, "sites": [["Pd", "4c", -0.0007, 0.25, 0.0775], ["Pd", "8d", 0.1875, 0.0423, 0.6882], ["Ge", "4c", 0.4115, 0.25, 0.979]], "relaxed_in": "r²SCAN", "starting_structure": "a guess, made by putting other elements into another crystal's structure, and relaxing or resizing it with learned potentials"}, "ground_state": {"method": "r²SCAN", "program": "our DFT code", "energy_above_hull_meV_per_atom": 0, "magnetic_order": "none"}, "run_times": {"this_property": ["Our DFT code, r²SCAN single point with Bader charges (16 atoms, 392 k-points): 21 s on 16 vCPUs (AMD EPYC)."]}}